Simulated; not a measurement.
{"series": "Ions by the loss of X from CHCl2X, in the gas", "what_changes": "the ligand X", "about": "These values are gathered from the members' own records, and the series may have further members that aren't given here. A pair of members is compared in the methods that have both. The methods disagree on it if two put it in opposite orders, each by more than any stated margin, and it's otherwise too close to tell if one is within that margin. Signs are counted likewise. A percentage is null where the mean size is within the margin. Agreement between methods doesn't show that they're right.", "quantities": [{"quantity": "the threshold at 0 K of dissociative attachment, with the electron on what is lost, in eV", "methods_and_checks": ["A threshold is the least energy that an electron has to bring for the parts at rest, with no barrier or resonance calculated, and a negative one means that the step gives out energy. Single points in PySCF, in a triple-zeta basis with diffuse functions (quadruple zeta for CCSD(T)), on ωB97X-D3(BJ) structures, with a shared spin–orbit shift and, unless the value is vertical, zero-point energy. A member may never have been made. Each ion has the lowest form that any start reached. Other isomers weren't searched for, and may lie lower. Thresholds of attachment aren't checked against measurements."], "members": [{"member": "e⁻ + CHFCl2 → CHCl2 + F⁻ (X = F)", "ωB97M-V": 1.31, "PBE0-D3(BJ)": 1.26, "r²SCAN-D4": 1.19, "B2GP-PLYP-D3(BJ)": 1.17, "CCSD(T)": 1.28}, {"member": "e⁻ + CHCl2Br → CHCl2 + Br⁻ (X = Br)", "ωB97M-V": -0.79, "PBE0-D3(BJ)": -0.84, "r²SCAN-D4": -0.98, "B2GP-PLYP-D3(BJ)": -0.8, "CCSD(T)": -0.77}, {"member": "e⁻ + CHCl2I → CHCl2 + I⁻ (X = I)", "ωB97M-V": -1.13, "PBE0-D3(BJ)": -1.17, "r²SCAN-D4": -1.32, "B2GP-PLYP-D3(BJ)": -1.08, "CCSD(T)": -1.08}], "agreement": {"margin": 0.05, "all methods": {"on_each_member's_sign": {"agree": 3, "disagree": 0}, "on_each_pair's_order": {"agree": 3, "disagree": 0}}, "PBE0-D3(BJ) against ωB97M-V": {"on_each_member's_sign": {"agree": 3, "disagree": 0}, "on_each_pair's_order": {"agree": 3, "disagree": 0}, "mean_difference": -0.0467, "mean_absolute_difference_as_percent_of_the_mean_size": 4.3, "mean_absolute_difference_in_changes_between_members_as_percent_of_their_mean_size": 0.4}, "r²SCAN-D4 against ωB97M-V": {"on_each_member's_sign": {"agree": 3, "disagree": 0}, "on_each_pair's_order": {"agree": 3, "disagree": 0}, "mean_difference": -0.167, "mean_absolute_difference_as_percent_of_the_mean_size": 15.5, "mean_absolute_difference_in_changes_between_members_as_percent_of_their_mean_size": 2.9}, "B2GP-PLYP-D3(BJ) against ωB97M-V": {"on_each_member's_sign": {"agree": 3, "disagree": 0}, "on_each_pair's_order": {"agree": 3, "disagree": 0}, "mean_difference": -0.0333, "mean_absolute_difference_as_percent_of_the_mean_size": 6.2, "mean_absolute_difference_in_changes_between_members_as_percent_of_their_mean_size": 7.8}, "CCSD(T) against ωB97M-V": {"on_each_member's_sign": {"agree": 3, "disagree": 0}, "on_each_pair's_order": {"agree": 3, "disagree": 0}, "mean_difference": 0.0133, "mean_absolute_difference_as_percent_of_the_mean_size": 3.1, "mean_absolute_difference_in_changes_between_members_as_percent_of_their_mean_size": 3.3}}}]}